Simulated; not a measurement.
{"series": "Reactions with Si2H6 in the gas: silylation, by its Si–SiH3, at a precursor's CH3CH(CH3)O", "what_changes": "the precursor, which may be a fragment of one or the product of its earlier exchanges, and may never have been made", "about": "These values are gathered from the members' own records, and the series may have further members that aren't given here. A pair of members is compared in the methods that have both. The methods disagree on it if two put it in opposite orders, each by more than any stated margin, and it's otherwise too close to tell if one is within that margin. Signs are counted likewise. A percentage is null where the mean size is within the margin. Agreement between methods doesn't show that they're right.", "quantities": [{"quantity": "the reaction's enthalpy at 298 K, in kJ/mol", "methods_and_checks": ["Single points in def2-TZVPD in PySCF, on ωB97X-D3(BJ) structures (or in a few cases ωB97X-V's) that the learned potential OrbMol-v2 proposed, with harmonic thermal terms. Each is one reaction of free molecules in the gas, which was listed by rule, and the pair may react faster in another way. Against measurements on small molecules, ωB97M-V missed three of our five marks. Its reaction enthalpies are off by 7 kJ/mol on average (8%) in 27 cases with no transition metal, which passed, and by 20 (24%) in 14 with one, which missed. Its 16 rates of abstraction are off threefold on average, which passed. Its 12 other rates are off twentyfold, and their changes between like cases by 106%, which missed. The worst are its only two of transition metals: Ti(NMe2)4 with NH3 is ten million times too slow, for no known reason, and Fe(CO)4 with H2, which changes spin, 20,000 times too fast. Its 20 activation energies are off by 7 kJ/mol (42%), which missed. In that order CCSD(T), which lacks that Ti case, is off by 6%, 16%, elevenfold, eightfold and 21%. Four more cases have no calculated rate. Nearly all the rates are of silanes and germanes, and none is of Mo, W, Ru, Rh or Ir, nor of an exchange between centres, a silylation, an addition to an oxo or a transfer of O."], "members": [{"member": "Al(CH3CH(CH3)O)(CH3)2 + Si2H6 → Al(SiH3)(CH3)2 + SiH3OCH(CH3)2", "ωB97M-V": 56.4, "PW6B95-D3(BJ)": 55.1, "PBE0-D3(BJ)": 54.7, "r²SCAN-D4": 59.1}, {"member": "Ti(CH3CH(CH3)O)4 + Si2H6 → Ti(CH3CH(CH3)O)3(SiH3) + SiH3OCH(CH3)2", "ωB97M-V": 43.4, "PW6B95-D3(BJ)": 50.2, "PBE0-D3(BJ)": 54.8, "r²SCAN-D4": 59.4}], "agreement": {"margin": 4.0, "all methods": {"on_each_member's_sign": {"agree": 2, "disagree": 0}, "on_each_pair's_order": {"agree": 0, "disagree": 0, "too_close_to_tell": 1}}, "PW6B95-D3(BJ) against ωB97M-V": {"on_each_member's_sign": {"agree": 2, "disagree": 0}, "on_each_pair's_order": {"agree": 1, "disagree": 0}, "mean_difference": 2.75, "mean_absolute_difference_as_percent_of_the_mean_size": 8.1, "mean_absolute_difference_in_changes_between_members_as_percent_of_their_mean_size": 62.3}, "PBE0-D3(BJ) against ωB97M-V": {"on_each_member's_sign": {"agree": 2, "disagree": 0}, "on_each_pair's_order": {"agree": 0, "disagree": 0, "too_close_to_tell": 1}, "mean_difference": 4.85, "mean_absolute_difference_as_percent_of_the_mean_size": 13.1, "mean_absolute_difference_in_changes_between_members_as_percent_of_their_mean_size": 100.8}, "r²SCAN-D4 against ωB97M-V": {"on_each_member's_sign": {"agree": 2, "disagree": 0}, "on_each_pair's_order": {"agree": 0, "disagree": 0, "too_close_to_tell": 1}, "mean_difference": 9.35, "mean_absolute_difference_as_percent_of_the_mean_size": 18.7, "mean_absolute_difference_in_changes_between_members_as_percent_of_their_mean_size": 102.3}}}, {"quantity": "the enthalpy of the fastest path's highest saddle over the free reactants at 298 K, in kJ/mol", "methods_and_checks": ["Single points in def2-TZVPD in PySCF, on ωB97X-D3(BJ) structures (or in a few cases ωB97X-V's) that the learned potential OrbMol-v2 proposed, with harmonic thermal terms. Each is one reaction of free molecules in the gas, which was listed by rule, and the pair may react faster in another way. Against measurements on small molecules, ωB97M-V missed three of our five marks. Its reaction enthalpies are off by 7 kJ/mol on average (8%) in 27 cases with no transition metal, which passed, and by 20 (24%) in 14 with one, which missed. Its 16 rates of abstraction are off threefold on average, which passed. Its 12 other rates are off twentyfold, and their changes between like cases by 106%, which missed. The worst are its only two of transition metals: Ti(NMe2)4 with NH3 is ten million times too slow, for no known reason, and Fe(CO)4 with H2, which changes spin, 20,000 times too fast. Its 20 activation energies are off by 7 kJ/mol (42%), which missed. In that order CCSD(T), which lacks that Ti case, is off by 6%, 16%, elevenfold, eightfold and 21%. Four more cases have no calculated rate. Nearly all the rates are of silanes and germanes, and none is of Mo, W, Ru, Rh or Ir, nor of an exchange between centres, a silylation, an addition to an oxo or a transfer of O."], "members": [{"member": "Al(CH3CH(CH3)O)(CH3)2 + Si2H6 → Al(SiH3)(CH3)2 + SiH3OCH(CH3)2", "ωB97M-V": 39.8, "PW6B95-D3(BJ)": 29.5, "PBE0-D3(BJ)": 28.0, "r²SCAN-D4": 32.2}, {"member": "Ti(CH3CH(CH3)O)4 + Si2H6 → Ti(CH3CH(CH3)O)3(SiH3) + SiH3OCH(CH3)2", "ωB97M-V": 91.7, "PW6B95-D3(BJ)": 76.4, "PBE0-D3(BJ)": 86.8, "r²SCAN-D4": 87.9}], "agreement": {"margin": 4.0, "all methods": {"on_each_member's_sign": {"agree": 2, "disagree": 0}, "on_each_pair's_order": {"agree": 1, "disagree": 0}}, "PW6B95-D3(BJ) against ωB97M-V": {"on_each_member's_sign": {"agree": 2, "disagree": 0}, "on_each_pair's_order": {"agree": 1, "disagree": 0}, "mean_difference": -12.8, "mean_absolute_difference_as_percent_of_the_mean_size": 19.5, "mean_absolute_difference_in_changes_between_members_as_percent_of_their_mean_size": 9.6}, "PBE0-D3(BJ) against ωB97M-V": {"on_each_member's_sign": {"agree": 2, "disagree": 0}, "on_each_pair's_order": {"agree": 1, "disagree": 0}, "mean_difference": -8.35, "mean_absolute_difference_as_percent_of_the_mean_size": 12.7, "mean_absolute_difference_in_changes_between_members_as_percent_of_their_mean_size": 13.3}, "r²SCAN-D4 against ωB97M-V": {"on_each_member's_sign": {"agree": 2, "disagree": 0}, "on_each_pair's_order": {"agree": 1, "disagree": 0}, "mean_difference": -5.7, "mean_absolute_difference_as_percent_of_the_mean_size": 8.7, "mean_absolute_difference_in_changes_between_members_as_percent_of_their_mean_size": 7.3}}}]}